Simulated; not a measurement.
{"property": "nucleation of a metal on a surface: a small cluster, flat against heaped", "metal": "Mo", "atoms": 6, "substrate": "TiN(111), with a full layer of F in the places of the next N", "series": ["Mo clusters on TiN(111), with a full layer of F in the places of the next N, by the number of atoms", "Clusters of 6 atoms on TiN(111), with a full layer of F in the places of the next N, by the metal", "Clusters of 6 Mo atoms, by the substrate"], "slab": "The slab was cut from the bulk crystal, with 7 atomic layers, of which 4 are Ti. The lowest 3 are held at the bulk's places. A held layer of O covers its back. Its cell has 108 atoms. The full, ordered layer is an idealised ending.", "method": "Plane-wave PAW DFT, with a dipole correction, a 3×3 k-mesh and 0.15 eV of Gaussian smearing, from which the energies are extrapolated to none. r²SCAN+rVV10 (cutoff 570 eV) chose the structures. RPBE (510 eV) and PBEsol (510 eV) relaxed those again wherever they give a value, with no wider search. All are on r²SCAN+rVV10's lattice. In the DFT code each final energy had a search for lower electronic states with collinear spins, which doesn't try every magnetic order. There is no spin–orbit, zero-point or thermal term, and no vibrations were calculated. The free atom is in each method's lowest state, which needn't be the real atom's.", "search": "The learned potentials PET-MAD-S v1.6.0 and PET-OMat-S v1.0.0 (with D3) and a third one relaxed 530 random, grown and altered starts, and any that split or came within 4.3 Å of its periodic image was dropped. r²SCAN+rVV10 at 450 eV on a 2×2 k-mesh shifted off Γ began to relax 20 of their low structures, and went on with 8, of which 3 had the full settings. A potential also chose some of the relaxations' steps, but every structure here ends on DFT's own forces (at most 0.06 eV/Å, or 0.08 in the other relaxed methods).", "definitions": "A cluster is heaped if an atom sits on top of others, or stands over 1.2 Å above one and clearly further from the slab, so an upright one counts. Any other is called flat, and can be tilted, puckered or even three-dimensional. Either may be a saddle. One under which a bond of the slab has parted counts apart, as reacted. Reactions, alloying and defects weren't searched for. But for their difference, the energies are of the lower of flat and heaped, and a positive binding is a gain.", "known_errors": "This method missed our own marks against measurements. In r²SCAN+rVV10, dimers' binding on metals had a median error of 47% (0.09 eV; always guessing the measured median gives 34%), too strong in 6 of 14, with the right sign in 10 of 11 changes over 0.1 eV. Lone atoms' binding, nearly all on metals, had a median error of 26% (0.53 eV; always guessing the measured median gives 15%), too strong in 21 of 26, with the right sign in 48 of 62 changes over 0.1 eV. Whether the flat cluster of six is the lower gave the observed wetting in 50 of 59 pairs, and wrongly said 'wets' in 9 and 'does not wet' in 0, while guessing that metals alone are wetted gets 50. No nitride, silica or passivated face was among these. A search of twice the effort from another seed, on 25 random pairs of this sort, ended over 0.1 eV lower for 8 of 129 structures and as much higher for 1 (by at most 1.2 eV, or 11% of that one's binding against free atoms). It found 6 forms that the first hadn't, and missed 3. With a denser mesh (and a metal one layer thicker) or a wider sheet, the binding per atom of 12 clusters of four against free atoms moved by at most 0.09 eV (2%). Heaped less flat moved by at most 0.11 eV (10% of its mean size), but for one case whose new search missed the lowest heap, by 2.0 eV.", "doubts": ["Some of these results are doubtful; see the notes after them."], "energies_eV": {"binding per atom, against lone adatoms": {"r²SCAN+rVV10": 2.67, "RPBE": 2.99, "PBEsol": 3.93}, "binding of the last atom, against a lone adatom": {"r²SCAN+rVV10": 4.17, "RPBE": 4.29}, "energy per atom over the bulk metal": {"r²SCAN+rVV10": 3.12, "RPBE": 2.65, "PBEsol": 3.13}, "binding per atom, against free atoms": {"r²SCAN+rVV10": 2.87, "RPBE": 3.0, "PBEsol": 3.99}, "binding against two clusters, of 4 and 2 atoms": {"r²SCAN+rVV10": 5.19, "RPBE": 4.76, "PBEsol": 5.99}, "binding against two clusters, of 3 and 3 atoms": {"r²SCAN+rVV10": 6.29, "RPBE": 5.89, "PBEsol": 6.9}}, "agreement_on_the_sign": {"binding per atom, against lone adatoms": "all 3 methods agree"}, "forms_not_found": {"flat": "Of the flat structures that r²SCAN+rVV10 followed, 6 became heaped and 1 reacted with the surface."}, "reacted_over_the_lowest_intact_in_r²SCAN+rVV10_eV": -2.77, "structures_in_r²SCAN+rVV10": {"surface_cell_ang": [[10.35, 0.0], [-5.17, 8.96]], "heaped": {"shape": "three-dimensional", "raised_atoms": 3, "distances_between_neighbours_ang": [2.22, 2.28, 2.29, 2.34, 2.35, 2.43, 2.44, 2.65, 2.67, 2.76, 2.78, 2.78], "each_atom's_nearest_in_the_slab_ang": ["F 2.21", "F 2.21", "F 4.32", "F 4.95", "F 2.28", "F 4.35"], "heights_over_the_clean_slab's_highest_atom_but_H_ang": [2.28, 2.29, 4.08, 4.82, 2.39, 4.11], "largest_move_of_a_slab_atom_but_H_ang": 0.3, "bader_charge_e": 0.9, "atoms'_Hirshfeld_moments_muB": [0.2, 0.2, -0.1, 0.4, 0.4, -0.1], "moment_of_the_cell_muB": 0.9, "work_function_eV": 3.09, "binding_within_the_cluster_lifted_off_and_frozen_eV": 15.12, "binding_of_that_frozen_cluster_to_the_slab_eV": 2.07, "distance_to_its_periodic_image_ang": 7.6, "atoms_from_its_middle_ang": ["Mo 0.93 -1.11 -1.05", "Mo 0.93 1.11 -1.04", "Mo -0.69 1.39 0.76", "Mo 0.98 0.02 1.49", "Mo -1.49 -0.02 -0.94", "Mo -0.66 -1.39 0.78"], "nearest_slab_atoms_ang": ["F 1.25 -1.70 -3.15", "F 1.26 1.70 -3.15", "F -1.68 -0.01 -3.21"]}, "reacted": {"shape": "three-dimensional", "distances_between_neighbours_ang": [2.12, 2.33, 2.39, 2.45, 2.48, 2.53, 2.62, 2.72, 2.74, 2.75, 2.97, 3.3], "each_atom's_nearest_in_the_slab_ang": ["F 1.96", "F 2.10", "F 2.10", "F 2.01", "F 3.56", "F 2.15"], "heights_over_the_clean_slab's_highest_atom_but_H_ang": [1.36, 1.12, 1.38, 0.87, 3.32, 3.45], "slab_bonds_parted": {"F–Ti": 8}, "largest_move_of_a_slab_atom_but_H_ang": 3.29, "bader_charge_e": 0.83, "atoms'_Hirshfeld_moments_muB": [0.0, 0.0, 0.0, 0.0, 0.5, -0.5], "moment_of_the_cell_muB": 0.0, "work_function_eV": 3.6, "distance_to_its_periodic_image_ang": 6.6, "atoms_from_its_middle_ang": ["Mo 0.43 -1.30 -0.55", "Mo 0.04 1.64 -0.80", "Mo 2.05 0.37 -0.54", "Mo -1.71 -0.05 -1.05", "Mo -1.09 -1.14 1.40", "Mo 0.28 0.47 1.53"], "nearest_slab_atoms_ang": ["F 1.06 -3.13 -0.89", "F -3.70 -0.15 -0.81", "F -0.33 2.48 1.09", "F 3.89 -0.11 -1.43", "Ti -1.39 1.26 -3.18", "Ti -1.38 -1.64 -3.07", "Ti 1.16 2.67 -3.10", "Ti 1.11 -0.18 -3.09", "F 0.31 4.23 -1.91", "Ti -3.87 -0.17 -2.89", "F -2.37 3.01 -1.93", "F 2.99 2.87 -1.96", "Ti 1.16 -3.09 -2.95", "Ti 3.70 1.20 -3.11"]}}, "lone_adatom": {"binding_against_the_free_atom_eV": {"r²SCAN+rVV10": 0.2, "RPBE": 0.01, "PBEsol": 0.05}, "in_r²SCAN+rVV10": {"each_atom's_nearest_in_the_slab_ang": ["F 3.28"], "heights_over_the_clean_slab's_highest_atom_but_H_ang": [2.81], "largest_move_of_a_slab_atom_but_H_ang": 0.01, "bader_charge_e": 0.1, "atoms'_Hirshfeld_moments_muB": [5.8], "moment_of_the_cell_muB": 6.0, "work_function_eV": 4.36}}, "free_atom's_unpaired_electrons": {"r²SCAN+rVV10": 6.0, "RPBE": 6.0, "PBEsol": 6.0}, "bulk_metal_cohesive_energy_eV": {"r²SCAN+rVV10": 5.99, "RPBE": 5.65, "PBEsol": 7.12}, "clean_slab_in_r²SCAN+rVV10": {"work_function_eV": 4.28}, "other_runs": "Those of the lone adatom, the clean slab and the other references are in this pair's record of two atoms, and each smaller cluster's in its own.", "notes_on_the_results": {"doubts": ["With 4 Mo a learned potential gave a lower structure that came too near its periodic image, such as an endless chain, so a larger cell may hold a lower and longer shape.", "With 1, 2, 3, 4, 5 and 6 Mo a reacted structure lies lower in r²SCAN+rVV10, so the intact ones that the energies use are only metastable."]}, "run_times": ["relaxations with a learned potential, and not DFT, 4 runs (114 atoms): 2 to 53 s each on one shared H100.", "search for a cluster's structures on the learned potential PET-MAD-S v1.6.0 (114 atoms): 747 s on 8 vCPUs (Intel Xeon).", "search for a cluster's structures on the learned potential PET-OMat-S v1.0.0 (114 atoms): 648 s on 8 vCPUs (Intel Xeon).", "r²SCAN+rVV10 points of a first look at a cluster (first steps chosen on PET-MAD-S v1.6.0, corrected to them), in the DFT code, 5 runs (114 atoms): 158 to 367 s each on 16 vCPUs (AMD EPYC, Intel Xeon).", "r²SCAN+rVV10 points of a first look at a cluster (first steps chosen on PET-OMat-S v1.0.0, corrected to them), in the DFT code, 7 runs (114 atoms): 199 to 417 s each on 16 vCPUs (AMD EPYC, Intel Xeon).", "r²SCAN+rVV10 points of a first look at a cluster, in the DFT code, 8 runs (114 atoms): 121 to 447 s each on 16 vCPUs (AMD EPYC, Intel Xeon).", "r²SCAN+rVV10 points that relax a cluster (first steps chosen on PET-MAD-S v1.6.0, corrected to them), in the DFT code, 3 runs (114 atoms): 1,543 to 1,730 s each on 16 vCPUs (AMD EPYC, Intel Xeon).", "r²SCAN+rVV10 points that relax a cluster (first steps chosen on PET-OMat-S v1.0.0, corrected to them), in the DFT code (114 atoms): 1,721 s on 16 vCPUs (AMD EPYC).", "r²SCAN+rVV10 points that relax a cluster, with the search for lower states, in the DFT code, 3 runs (114 atoms): 526 to 3,550 s each on 32 vCPUs (AMD EPYC, Intel Xeon).", "RPBE points that relax a cluster, with the search for lower states, in the DFT code (114 atoms): 699 s on 32 vCPUs (AMD EPYC).", "PBEsol points that relax a cluster, with the search for lower states, in the DFT code (114 atoms): 749 s on 32 vCPUs (Intel Xeon).", "r²SCAN+rVV10 single points of a cluster lifted off its slab, with the search for lower states, in the DFT code (6 atoms): 326 s on 8 vCPUs (Intel Xeon)."]}